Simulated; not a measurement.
{"formula": "MgSi", "space_group": "Pnma", "property": "plasma frequency and Fermi velocity", "method": {"name": "r²SCAN", "program": "The DFT code and BoltzTraP2 26.3.1", "known_error": "In our tests on 28 metals, its plasma frequencies missed the measured ones by 13% in the median and were mostly too high, most of all in the magnets Fe and FeSn, at 1.7 and 2.6 times the measured."}, "notes": ["BoltzTraP2 interpolated the bands from 1542 irreducible k-points. The sums over the Fermi surface are at 300 K, without spin–orbit coupling. The plasma frequency is Drude's, unscreened. All electrons are taken to have one mean free path λ, which isn't calculated. Correlations that make electrons heavier are left out."], "caution": "The crystal's structure or ground state is in some doubt; see the notes after the results.", "values": {"plasma_frequency_eV": 3.2, "rms_fermi_velocity_1e5_m_per_s": 5.29, "resistivity_times_mean_free_path_1e-16_ohm_m2": 27.3, "lowest_plasma_frequency_eV": 2.48, "highest_plasma_frequency_eV": 3.7, "resistivity_times_mean_free_path_along_best_axis_1e-16_ohm_m2": 22.8, "resistivity_times_mean_free_path_along_worst_axis_1e-16_ohm_m2": 41.1}, "structure": {"cell": {"a": 8.037, "b": 3.606, "c": 5.207}, "sites": [["Mg", "4c", 0.1653, 0.25, 0.1102], ["Si", "4c", 0.0597, 0.25, 0.616]], "relaxed_in": "r²SCAN", "starting_structure": "a guess, made by putting other elements into another crystal's structure, and relaxing or resizing it with learned potentials"}, "ground_state": {"method": "r²SCAN", "program": "dft", "energy_above_hull_meV_per_atom": 116, "magnetic_order": "none"}, "notes_on_the_results": {"notes": ["The plasma frequency is 3.70 eV along c, 3.30 along b and 2.48 along a, with a root mean square of 3.20. On their own k-mesh, these sums have 0.26 states per eV and atom at the Fermi level.", "The resistivity times λ is 22.8 × 10⁻¹⁶ Ω m² along c, 23.9 along b and 41.1 along a, with a harmonic mean of 27.3.", "The remaining notes are on the crystal's structure and ground state.", "Learned potentials relaxed some other structures of this formula and put them higher, and DFT didn't calculate them, so one may still be lower."]}, "run_times": {"this_property": ["r²SCAN single point with band energies (8 atoms, 288 k-points, bands at 100 k-points): 11 s on 4 vCPUs (AMD EPYC).", "r²SCAN single point with band energies, 6 runs (8 atoms, 288 k-points): from 5 s (bands at 240 k-points) to 16 s (bands at 1,542 k-points) on 16 vCPUs (AMD EPYC), summing to 48 s.", "BoltzTraP2, band interpolation and Boltzmann transport, 4 runs (8 atoms, 6 bands): from 6 s (100 irreducible k-points) to 19 s (1,542 irreducible k-points) on 4 vCPUs (AMD EPYC), summing to 41 s.", "Together these used 16 vCPU-minutes."]}}